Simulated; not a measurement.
{"property": "segregation of a dopant, solute or vacancy to a planar fault", "host": "GaN", "host_structure": "wurtzite", "fault": "I1 stacking fault on (0 0 0 1)", "guest": "Ge on a site of N, at a charge of −1", "series": ["Guests on sites of N at the I1 stacking fault on (0 0 0 1) in wurtzite GaN"], "definition": "A segregation energy is that of the cell with the guest at a site, less that with it at the reference, 11.3 Å from the fault's middle. A negative one means that the fault binds the guest. The cell has a uniform background of opposite charge, and no free carriers. The record is for this charge alone, which needn't be the stable one. The fault is polar: in r²SCAN an electron's potential energy steps by −0.092 eV across it, as the height rises towards the cation face. So a negative guest lies 0.092 eV higher anywhere below the fault, until free carriers screen the step. Its energies are shifted to count from the crystal on the other side, with the repeated cell's own field taken out. Every method takes r²SCAN's step, so they agree more than they otherwise would.", "method": "r²SCAN in our DFT code, with plane waves and PAW, in a fixed periodic cell of 216 sites, in which the faults lie 23 Å apart and the guest 11.0 Å from its images. The learned potential PET-MAD, which knows no charge, relaxed 24 starts, with the guest or its neighbours pushed off each site. r²SCAN relaxed every atom, from each ideal site, shaken and without symmetry. The plane waves faded out smoothly about a cutoff of 510 eV, with Gaussian smearing of 0.01 eV, and energies are taken to zero width. The k-mesh was 2×2×1, shifted off Γ. Our DFT code's search for lower electronic states ran on each final structure, and included magnetic ones. HSE06 and PBEsol repeated the main sites as single points on r²SCAN's structures, at 480 and 480 eV. The structures were scaled by 1.000 for PBEsol, which brings the pure host to that functional's own volume. As one of a random few per cent, r²SCAN's single points were repeated in VASP 6.6.1, at 520 eV and from our DFT code's moments. There is no spin–orbit coupling, and no vibration or temperature. Neighbours are listed out to 2.37 Å, or to 1.22 times the nearest one's distance if that is more.", "known_errors": "No segregation energy has been checked against a measurement. Wider or longer cells moved ten guests' energies by 0.003 eV (3%) on average, and at most by 0.019. A search with about three times the starts, and harder shakes, changed one of 32 cases drawn at random by over 0.01 eV: an interstitial H, by 0.08. None of those guests had a lone pair.", "segregation_energy_on_the_site_nearest_the_fault's_middle_eV": {"r2SCAN": -0.055, "HSE06": -0.07, "PBEsol": -0.04, "r2SCAN in VASP": -0.062}, "agreement": "The methods agree on the sign. They span 0.03, or 53% of their mean size.", "sites": [{"height_ang": 0.98, "segregation_energy_eV": {"r2SCAN": -0.055, "HSE06": -0.07, "PBEsol": -0.04, "r2SCAN in VASP": -0.062}, "r2SCAN": {"without_the_guest": {"stacking": "cubic", "neighbours_ang": "3 Ga at 1.947, 1 Ga at 1.955", "bader_charge_e": -1.66}, "neighbours_ang": "3 Ga at 2.210, 1 Ga at 2.215", "move_off_the_site_ang": 0.02, "bader_charge_e": -0.8, "gap_on_a_mesh_that_misses_the_band_edges_eV": 1.77}}, {"height_ang": -1.62, "segregation_energy_eV": {"r2SCAN": 0.019, "HSE06": 0.011, "PBEsol": 0.027, "r2SCAN in VASP": 0.014}, "r2SCAN": {"without_the_guest": {"stacking": "hexagonal", "neighbours_ang": "3 Ga at 1.946, 1 Ga at 1.953", "bader_charge_e": -1.66}, "neighbours_ang": "3 Ga at 2.208, 1 Ga at 2.224", "move_off_the_site_ang": 0.01, "bader_charge_e": -0.78, "gap_on_a_mesh_that_misses_the_band_edges_eV": 1.71}}, {"height_ang": 3.57, "segregation_energy_eV": {"r2SCAN": -0.003}, "r2SCAN": {"without_the_guest": {"stacking": "hexagonal", "neighbours_ang": "3 Ga at 1.946, 1 Ga at 1.953", "bader_charge_e": -1.67}, "neighbours_ang": "3 Ga at 2.210, 1 Ga at 2.218", "move_off_the_site_ang": 0.01, "bader_charge_e": -0.81, "gap_on_a_mesh_that_misses_the_band_edges_eV": 1.77}}, {"height_ang": -4.21, "segregation_energy_eV": {"r2SCAN": 0.097}, "r2SCAN": {"without_the_guest": {"stacking": "hexagonal", "neighbours_ang": "3 Ga at 1.946, 1 Ga at 1.953", "bader_charge_e": -1.67}, "neighbours_ang": "3 Ga at 2.210, 1 Ga at 2.219", "move_off_the_site_ang": 0.02, "bader_charge_e": -0.82, "gap_on_a_mesh_that_misses_the_band_edges_eV": 1.67}}, {"height_ang": -9.39, "segregation_energy_eV": {"r2SCAN": 0.093}, "r2SCAN": {"without_the_guest": {"stacking": "hexagonal", "neighbours_ang": "3 Ga at 1.946, 1 Ga at 1.953", "bader_charge_e": -1.67}, "neighbours_ang": "3 Ga at 2.210, 1 Ga at 2.220", "move_off_the_site_ang": 0.01, "bader_charge_e": -0.81, "gap_on_a_mesh_that_misses_the_band_edges_eV": 1.68}}, {"height_ang": 11.35, "role": "the reference", "stands_at_eV": 0.0, "r2SCAN": {"without_the_guest": {"stacking": "hexagonal", "neighbours_ang": "3 Ga at 1.946, 1 Ga at 1.953", "bader_charge_e": -1.67}, "neighbours_ang": "3 Ga at 2.210, 1 Ga at 2.219", "move_off_the_site_ang": 0.01, "bader_charge_e": -0.81, "gap_on_a_mesh_that_misses_the_band_edges_eV": 1.69}}], "clean_fault_r2SCAN": {"energy_mJ_per_m2": 25.0, "expansion_along_the_normal_ang": 0.005, "volume_for_each_site_ang3": 11.38}, "perfect_crystal_r2SCAN": {"space_group": "P6_3mc (186)", "unstrained_cell_to_which_the_indices_refer": {"a_ang": 3.184, "b_ang": 3.184, "c_ang": 5.184, "alpha": 90.0, "beta": 90.0, "gamma": 120.0}, "bulk_modulus_at_fixed_shape_and_sites_GPa": 197, "unstrained_gap_eV": 2.37}, "structures_r2SCAN": {"about": "The atoms are those nearest the guest, in Å from it, with z along the fault's normal.", "cell_ang": [[9.551, -5.514, 0.0], [0.0, 11.029, 0.0], [-1.592, 0.919, 23.334]], "at_a_height_of_0.98_ang": ["Ge 0.000 0.000 0.000", "Ga 0.000 -2.080 0.748", "Ga 1.801 1.040 0.747", "Ga -1.802 1.040 0.748", "Ga 0.000 0.000 -2.215", "Ga 0.000 0.000 3.179", "N 1.654 -0.955 -2.680", "N -1.654 -0.955 -2.680", "N 0.000 1.909 -2.680", "N 1.643 -2.859 0.028", "N -1.654 2.852 0.028", "N 1.654 2.853 0.028", "N 3.298 0.006 0.028", "N -1.643 -2.859 0.028", "N -3.298 0.006 0.028", "N 0.000 -1.911 2.715", "N 1.655 0.955 2.715", "N -1.655 0.955 2.715"], "at_the_reference": ["Ge 0.000 0.000 0.000", "Ga -1.799 1.038 0.754", "Ga 0.000 -2.077 0.754", "Ga 1.799 1.039 0.754", "Ga 0.000 0.000 -2.219", "Ga 0.000 0.000 3.180", "N 1.663 2.846 0.019", "N 3.296 0.017 0.019", "N -1.633 -2.863 0.019", "N 1.633 -2.863 0.019", "N -3.296 0.017 0.019", "N -1.663 2.845 0.019", "N 0.000 -1.906 -2.699", "N 1.650 0.953 -2.699", "N -1.650 0.953 -2.699", "N -1.655 0.955 2.715", "N 1.655 0.955 2.715", "N 0.000 -1.911 2.715"]}, "run_times": ["r²SCAN relaxation of the perfect crystal, in our DFT code (4 atoms): 12 s on 8 vCPUs (AMD EPYC).", "r²SCAN relaxation of a fault, with single points of it and of the perfect crystal, in our DFT code, 2 runs (18 to 38 atoms): 34 to 127 s each on 16 vCPUs (AMD EPYC).", "a search of a guest's sites and forms on the learned potential PET-MAD (216 atoms): 175 s on 16 vCPUs (AMD EPYC).", "r²SCAN runs of the wide cell without a guest, in our DFT code, 2 runs (216 atoms): 55 to 105 s each on 16 vCPUs (AMD EPYC, Intel Xeon).", "r²SCAN relaxation and single point of a guest at one site, in our DFT code, 6 runs (216 atoms): 331 to 1,164 s each on 16 vCPUs (AMD EPYC, Intel Xeon).", "HSE06 single points on r²SCAN's structures, in our DFT code (216 atoms): 3,472 s on 32 vCPUs (Intel Xeon).", "PBEsol search for the perfect crystal's volume, in our DFT code (4 atoms): 4 s on 8 vCPUs (AMD EPYC).", "PBEsol single points on r²SCAN's structures, in our DFT code, 3 runs (216 atoms): 162 to 247 s each on 16 vCPUs (Intel Xeon, Intel Xeon 6975P-C)."]}